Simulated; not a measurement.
{"series": "Mo clusters on Si(100)-(2×1), with one OH and one H on each dimer, and every OH on the same side of the row", "what_changes": "the number of atoms", "about": "These values are gathered from the members' own records, and the series may have further members that aren't given here. A pair of members is compared in the methods that have both. The methods disagree on it if two put it in opposite orders, each by more than any stated margin, and it's otherwise too close to tell if one is within that margin. Signs are counted likewise. A percentage is null where the mean size is within the margin. Agreement between methods doesn't show that they're right.", "quantities": [{"quantity": "energy per atom over the bulk metal, in eV", "methods_and_checks": ["Slab DFT in our DFT code, on the lowest flat and heaped clusters that a search with learned potentials and DFT found. Each semilocal method relaxed those, and any hybrid's or VASP's values are single points. A positive binding is a gain. One that breaks or much stretches a bond of the slab counts as reacted, and is used only where no other was found, or where most clusters react. A cluster is heaped if an atom sits on top of others, or stands over 1.2 Å above one and clearly further from the slab, so an upright one counts. Any other is called flat, and can be tilted, puckered or even three-dimensional. Either may be a saddle. This method missed our own marks against measurements. In r²SCAN+rVV10, dimers' binding on metals had a median error of 47% (0.09 eV; always guessing the measured median gives 34%), too strong in 6 of 14, with the right sign in 10 of 11 changes over 0.1 eV. Lone atoms' binding, nearly all on metals, had a median error of 26% (0.53 eV; always guessing the measured median gives 15%), too strong in 21 of 26, with the right sign in 48 of 62 changes over 0.1 eV. Whether the flat cluster of six is the lower gave the observed wetting in 50 of 59 pairs, and wrongly said 'wets' in 9 and 'does not wet' in 0, while guessing that metals alone are wetted gets 50. No nitride, silica or passivated face was among these. The search can miss a form's lowest cluster, and the slab, its mesh or a sheet's cell can be too small. A search of twice the effort from another seed, on 25 random pairs whose surface mostly stays intact, ended over 0.1 eV lower for 8 of 129 structures and as much higher for 1 (by at most 1.2 eV, or 11% of that one's binding against free atoms). It found 6 forms that the first hadn't, and missed 3. With a denser mesh (and a metal one layer thicker) or a wider sheet, the binding per atom of 12 clusters of four against free atoms moved by at most 0.09 eV (2%). Heaped less flat moved by at most 0.11 eV (10% of its mean size), but for one case whose new search missed the lowest heap, by 2.0 eV."], "members": [{"member": "2 atoms", "note": "The cluster that the energies use lies wholly beneath the slab's top layer, so they say nothing of how the metal binds to this surface or wets it. The surface reacts, and a lower structure may well have been missed.", "r²SCAN+rVV10": 2.17, "PBEsol": 1.78, "rev-vdW-DF2": 2.15}, {"member": "3 atoms", "note": "The surface reacts, and a lower structure may well have been missed.", "r²SCAN+rVV10": 2.07, "PBEsol": 1.67, "rev-vdW-DF2": 1.97}], "agreement": {"margin": 0.04, "all methods": {"on_each_member's_sign": {"agree": 2, "disagree": 0}, "on_each_pair's_order": {"agree": 1, "disagree": 0}}, "PBEsol against r²SCAN+rVV10": {"on_each_member's_sign": {"agree": 2, "disagree": 0}, "on_each_pair's_order": {"agree": 1, "disagree": 0}, "mean_difference": -0.395, "mean_absolute_difference_as_percent_of_the_mean_size": 18.6, "mean_absolute_difference_in_changes_between_members_as_percent_of_their_mean_size": 10.0}, "rev-vdW-DF2 against r²SCAN+rVV10": {"on_each_member's_sign": {"agree": 2, "disagree": 0}, "on_each_pair's_order": {"agree": 1, "disagree": 0}, "mean_difference": -0.06, "mean_absolute_difference_as_percent_of_the_mean_size": 2.8, "mean_absolute_difference_in_changes_between_members_as_percent_of_their_mean_size": 80.0}}}]}